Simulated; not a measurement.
{"film": "amorphous InGaZnO₄ of low density (5.53 g/cm³)", "defect": "one H in an oxygen vacancy", "series": "Single H atoms in oxygen vacancies in amorphous InGaZnO₄ of low density (5.53 g/cm³), from site to site", "method": "Plane-wave PAW DFT in our DFT code, at the one k-point (¼, ¼, ¼) and at the film's own fixed lattice. r²SCAN found the structures, with the middle of a smooth cutoff at 330 eV in the searches and then at 540 eV. HSE06, DD-PBE0 and HISS are single points at those structures, at 510 eV. DD-PBE0 has 1/ε∞ = 0.292 of exact exchange, by the film's calculated ε∞, and HISS is a double range-separated hybrid. An even number of electrons was relaxed without spin, and then tested for a lower magnetic state in r²SCAN, but in the hybrids only at saddles with a narrow gap. \"HSE06, relaxed\" is no single point, but has each structure converged again in HSE06. At each charge DFT relaxed starting structures about the site, and for a full shell that stayed there a learned potential proposed more. The lowest form at the site was taken, which needn't be the lowest in the cell. Where hops were searched, it then settled, step by step, into any lower minimum that it reaches with its electrons kept, either over less than 0.2 eV or, if that minimum is no hop away, by a way no higher than its lowest hop. Values are for the settled form unless they say otherwise. Only forms with the H on metal were searched, and a hydroxyl beside trapped electrons may lie lower. Further electrons count as the defect's if a metal within 4.2 Å of the H has a good share of them, so their trap may be a new bond beside it. Some starts at −1 moved metals or an O by 1 to 3 Å to make room for one, and how fast such a form arises is unknown. The learned potential followed up only the first round of those starts, and only where that gave a new or lower form. A hop moves an O or H by over 1.5 Å to another site, or changes what an H is bonded to. It keeps any trapped electrons at every minimum and saddle on its way, and in r²SCAN has a barrier back of at least 0.15 eV. Its barrier is r²SCAN's highest saddle over the start, with no zero-point energy or correction for images. Where it has several, those within 0.1 eV of that one were tested too, and some lower ones, as where its prefactor is large. Its rate adds the waiting time over any of them that lengthens the wait by a quarter or more in some method. An untested one may still be the slowest. A rate is along that one way, and counts no time in any minimum but the start. A hop's end may fall further. A single hop may be undone, so these aren't the activation energies of diffusion. Climbing-image nudged elastic bands (NEBs) ran towards the likeliest neighbouring minima. A saddle was sought at each hump, and any that converged was relaxed down both sides, until saddles, or NEBs with no hump, joined the two ends, or a few rounds had run. The lowest hops found are given, with each sort of end in turn. Rates are from harmonic transition-state theory with quantum modes and no thermal expansion, times Skodje and Truhlar's tunnelling factor for a parabolic barrier. A prefactor is one saddle's rate divided by exp(−barrier/kT), so it includes the zero-point energy, which the barrier leaves out. Every method's rate has r²SCAN's prefactor, in which any other mode within 15 cm⁻¹ of zero counts as 15. The modes are the whole cell's, at the lower cutoff. Structures and charges are r²SCAN's. In, Ga and Zn count as bonded to O within 2.65, 2.35 and 2.5 Å, and to H within 2.45, 2.2 and 2.25. A bond to O is broken or made if it passes that by 0.15 Å on both sides. Coordinates are in Å from the O, the vacant site, the H or the middle of two H.", "film's_making": "The film is modelled by 8 cubic, periodic and stoichiometric cells of 168 atoms, with no surface and no hydrogen of their own. A learned potential cooled each from a melt, at 10 K/ps from 1,900 to 700 K, in a swollen box that it then released, which left it less dense, with wider voids. r²SCAN relaxed the cells to zero pressure, though a cube keeps a shear stress of about 1 GPa, and aged them: it put a vacancy (neutral, and +2) or a proton at each O, or a hydride beside each metal atom, relaxed, undid that and relaxed again, and kept any form that was over 0.04 eV lower with no O–O or metal–metal bond. A wider search can still find lower ones. A sputtered or ALD film isn't made so, and its structure may differ.", "known_errors": "At 34 sites r²SCAN's search was repeated with twice the effort and another seed. Of their 50 lowest barriers, 37 stayed within 0.05 eV. The rest moved by a median of 24%, and three several-fold, mostly as the defect began in another form. At the full cutoff and with opposite finite differences, 12 hops' r²SCAN prefactors moved by 0.08 of a decade (root mean square; 20%), but the harmonic approximation itself wasn't tested. Converged again in cells eight times as large, in r²SCAN at the lower cutoff, 61 barriers moved by 0.10 eV (root mean square; 12% of their mean), and most where the defect rearranges the film widely. Nine more had saddles whose filled level lay over r²SCAN's conduction edge or within 0.3 eV of it, and at least four of those ionised. Even with their electrons kept at the defect, the nine fell by 25% on average (17% in HSE06 at those structures), and two by over 75%. At the same structures, 31 r²SCAN barriers differed in VASP by 0.05 eV (root mean square; 6%). Against the RPA at the same structures, 36 barriers of defects with H were on average 12% lower in r²SCAN, and 7 to 8% in HSE06 and DD-PBE0, while HISS's scattered by 12%. For 24 of bare vacancies, the root mean square difference was 5% in HSE06 and DD-PBE0, 10% in r²SCAN and 14% in HISS.", "lab_check": "We found no measured barrier or rate that is known to be this defect's, so these values are unchecked. Models of films' anneals and transistors' drift that were built on like calculations have missed their tests against measurements.", "cell": {"atoms": "In24 Ga24 Zn24 O96", "side_Å": 13.16, "film's_density_g/cm³": 5.53}, "site": "cell 4, site 114 (InGa2Zn), an O that was chosen at random, apart from its cell's others", "charges": [{"charge": "+1", "start": {"vacant_O_site_in_the_perfect_film": {"its_metals_(and_how_many_O_each_has)": "Ga at 1.86 Å (4 O), Zn at 1.98 Å (4 O), In at 2.29 Å (5 O), Ga at 2.29 Å (5 O)", "Bader_charge_e": -1.29, "electron's_potential_energy_over_the_mean_at_O_eV": 0.04}, "hydrogen_is": "H on metal", "hydrogen": [{"nearest_O_Å": 2.507, "its_metals": "Ga at 1.58 Å (3 O), In at 2.35 Å (4 O)", "Bader_charge_e": -0.43}]}, "search": "49 relaxations at neighbouring places, 26 NEBs and 34 saddles", "ionising": "It can give electrons to the conduction band, as it becomes a hydroxyl. In r²SCAN the lowest such way found has its top 1.34 eV over the start. That is only an upper bound, and has no rate, since the band lies well over its true edge at this k-point.", "hops": [{"hop": "H moves among the metals", "saddles_on_the_way": 1, "H_moves_Å": [1.83], "film's_change": {"furthest_move": "Zn by 1.22 Å", "move_over_0.5_Å": "1 Zn, 3 O and 1 In", "bonds_broken": "1 In–O, 1 Ga–O and 3 Zn–O", "bonds_made": "1 Ga–O and 1 Zn–O"}, "saddle": {"its_unstable_mode_moves_most": "H", "hydrogen": [{"nearest_O_Å": 2.329, "its_metals": "Zn at 1.63 Å (3 O), Ga at 2.08 Å (4 O), In at 2.28 Å (4 O)", "Bader_charge_e": -0.45}], "atoms_within_3.5_Å_of_the_moving_H_xyz": "H 0.00 0.00 0.00; Zn -0.82 -1.01 -0.98; Ga 1.25 0.73 -1.49; In 0.95 1.22 1.67; O 2.27 0.52 0.11; O -0.67 0.77 -2.19; Zn -1.55 -1.04 1.79; O -0.07 -0.27 2.62; O -2.10 -1.95 0.11; O 0.14 3.05 1.18; O -0.34 -2.25 -2.36; O 1.60 -0.46 -2.84; Ga -1.78 2.23 -1.73; O -2.47 2.27 -0.03", "imaginary_wavenumber_cm⁻¹": 63}, "end": {"hydrogen_is": "H on metal", "hydrogen": [{"nearest_O_Å": 2.476, "its_metals": "Zn at 1.64 Å (3 O), Zn at 1.95 Å (4 O), In at 2.23 Å (4 O)", "Bader_charge_e": -0.45}]}, "end_over_the_start_eV": {"r²SCAN": 0.12, "HSE06": 0.12, "DD-PBE0": 0.13, "HISS": 0.18, "HSE06, relaxed": 0.11}, "barrier_eV": {"r²SCAN": 0.28, "HSE06": 0.24, "DD-PBE0": 0.23, "HISS": 0.22, "HSE06, relaxed": 0.24}, "barrier's_range_across_methods": {"eV": 0.06, "percent_of_their_mean": 25}, "zero-point_change_eV": -0.01, "rates": {"100 °C": {"prefactor_THz": 23.0, "log10_of_the_rate_per_second": {"r²SCAN": 9.5, "HSE06": 10.2, "DD-PBE0": 10.2, "HISS": 10.4, "HSE06, relaxed": 10.2}, "range_in_decades": 0.8, "H's_rate_over_D's": 1.2}, "250 °C": {"prefactor_THz": 23.0, "log10_of_the_rate_per_second": {"r²SCAN": 10.6, "HSE06": 11.1, "DD-PBE0": 11.1, "HISS": 11.2, "HSE06, relaxed": 11.1}, "range_in_decades": 0.6, "H's_rate_over_D's": 1.1}, "400 °C": {"prefactor_THz": 23.0, "log10_of_the_rate_per_second": {"r²SCAN": 11.2, "HSE06": 11.6, "DD-PBE0": 11.6, "HISS": 11.7, "HSE06, relaxed": 11.6}, "range_in_decades": 0.5, "H's_rate_over_D's": 1.1}}, "notes": ["In HISS there is little or no barrier back, so the end wouldn't last."]}, {"hop": "H moves among the metals", "saddles_on_the_way": 2, "H_moves_Å": [3.81], "film's_change": {"furthest_move": "O by 1.08 Å", "move_over_0.5_Å": "3 O and 2 Zn", "bonds_broken": "3 Zn–O", "bonds_made": "1 Ga–O and 3 Zn–O"}, "saddle": {"its_unstable_mode_moves_most": "H", "hydrogen": [{"nearest_O_Å": 2.428, "its_metals": "Zn at 1.56 Å (3 O)", "Bader_charge_e": -0.36}], "atoms_within_3.5_Å_of_the_moving_H_xyz": "H 0.00 0.00 0.00; Zn -0.43 0.79 -1.27; O -1.15 -0.05 2.14; O 1.10 -0.93 -2.00; Ga 0.19 -2.25 -1.05; O 0.80 -2.70 0.69; O -2.38 0.53 -1.72; In -0.30 -1.87 2.36; Zn -0.01 1.38 2.87; O -1.80 -2.33 -1.21; O -0.79 2.64 -1.82; Ga -3.13 -0.93 -0.91; O -0.25 2.97 1.81", "imaginary_wavenumber_cm⁻¹": 179}, "end": {"hydrogen_is": "H on metal", "hydrogen": [{"nearest_O_Å": 2.792, "its_metals": "Zn at 1.57 Å (3 O)", "Bader_charge_e": -0.4}]}, "end_over_the_start_eV": {"r²SCAN": 0.55, "HSE06": 0.73, "DD-PBE0": 0.82, "HISS": 1.03, "HSE06, relaxed": 0.73}, "barrier_eV": {"r²SCAN": 0.85, "HSE06": 0.99, "DD-PBE0": 1.05, "HISS": 1.23, "HSE06, relaxed": 0.99}, "barrier's_range_across_methods": {"eV": 0.38, "percent_of_their_mean": 37}, "zero-point_change_eV": -0.09, "rates": {"100 °C": {"prefactor_THz": 360.0, "log10_of_the_rate_per_second": {"r²SCAN": 3.1, "HSE06": 1.2, "DD-PBE0": 0.3, "HISS": -2.0, "HSE06, relaxed": 1.2}, "range_in_decades": 5.1, "H's_rate_over_D's": 1.4}, "250 °C": {"prefactor_THz": 250.0, "log10_of_the_rate_per_second": {"r²SCAN": 6.2, "HSE06": 4.9, "DD-PBE0": 4.3, "HISS": 2.6, "HSE06, relaxed": 4.9}, "range_in_decades": 3.7, "H's_rate_over_D's": 1.3}, "400 °C": {"prefactor_THz": 210.0, "log10_of_the_rate_per_second": {"r²SCAN": 8.0, "HSE06": 6.9, "DD-PBE0": 6.4, "HISS": 5.1, "HSE06, relaxed": 6.9}, "range_in_decades": 2.9, "H's_rate_over_D's": 1.3}}}, {"hop": "from H on metal to a hydroxyl", "saddles_on_the_way": 2, "H_moves_Å": [1.3], "film's_change": {"furthest_move": "O by 0.29 Å"}, "saddle": {"its_unstable_mode_moves_most": "H", "hydrogen": [{"nearest_O_Å": 1.249, "next_O_Å": 2.56, "between_those_O_Å": 3.02, "nearest_O's_metals": "Zn at 1.90 Å (4 O), Ga at 1.95 Å (4 O), In at 2.26 Å (6 O)", "Bader_charge_e": 0.12}], "atoms_within_3.5_Å_of_the_moving_H_xyz": "H 0.00 0.00 0.00; O -0.97 -0.26 -0.74; Ga 1.75 0.07 0.10; Ga -1.87 1.36 -0.12; Zn -1.39 -1.95 0.03; O 1.88 -0.99 -1.42; In 0.07 -1.21 -2.50; O -0.88 2.72 -0.87; O -2.19 1.23 1.65; O 2.55 1.65 -0.61; O 2.65 -0.40 1.71; O -0.06 -3.17 -0.78; Zn 1.12 2.90 -1.05; In 1.21 0.36 3.09", "imaginary_wavenumber_cm⁻¹": 1152}, "end": {"hydrogen_is": "a hydroxyl", "hydrogen": [{"nearest_O_Å": 1.021, "next_O_Å": 2.51, "between_those_O_Å": 3.01, "nearest_O's_metals": "Zn at 1.93 Å (4 O), Ga at 2.01 Å (4 O), In at 2.33 Å (6 O)", "Bader_charge_e": 0.43}], "trapped_electrons": {"of_the_highest_filled_level": "Ga with 3 O has 18% (and gains 0.68 e)"}}, "end_over_the_start_eV": {"r²SCAN": 1.01, "HSE06": 1.16, "DD-PBE0": 1.28, "HISS": 1.55, "HSE06, relaxed": 1.13}, "barrier_eV": {"r²SCAN": 1.22, "HSE06": 1.38, "DD-PBE0": 1.46, "HISS": 1.68, "HSE06, relaxed": 1.38}, "barrier's_range_across_methods": {"eV": 0.46, "percent_of_their_mean": 32}, "zero-point_change_eV": -0.1, "rates": {"100 °C": {"prefactor_THz": 440.0, "log10_of_the_rate_per_second": {"r²SCAN": -1.9, "HSE06": -4.0, "DD-PBE0": -5.1, "HISS": -8.0, "HSE06, relaxed": -4.0}, "range_in_decades": 6.1, "H's_rate_over_D's": 2.0}, "250 °C": {"prefactor_THz": 260.0, "log10_of_the_rate_per_second": {"r²SCAN": 2.6, "HSE06": 1.1, "DD-PBE0": 0.3, "HISS": -1.8, "HSE06, relaxed": 1.1}, "range_in_decades": 4.4, "H's_rate_over_D's": 1.7}, "400 °C": {"prefactor_THz": 200.0, "log10_of_the_rate_per_second": {"r²SCAN": 5.1, "HSE06": 4.0, "DD-PBE0": 3.3, "HISS": 1.7, "HSE06, relaxed": 4.0}, "range_in_decades": 3.4, "H's_rate_over_D's": 1.6}}, "notes": ["At the end, in r²SCAN, the highest filled level lies over the conduction edge or within 0.3 eV of it, so in a larger cell the band may take its electrons."]}]}], "note_on_the_runs": "A run of rough relaxations has up to four, with the time of all and the steps of the longest.", "run_times": ["rough r²SCAN relaxations of a search, in our DFT code, 16 runs (168 atoms): 262 to 644 s each on 8 vCPUs (AMD EPYC).", "rough r²SCAN bands, with their saddles and descents, in our DFT code, 26 runs (168 atoms): 231 to 2,190 s each on 8 vCPUs (AMD EPYC).", "r²SCAN saddle search and single point, in our DFT code, 4 runs (168 atoms): 302 to 361 s each on 8 vCPUs (AMD EPYC).", "single points in HSE06, DD-PBE0, HISS, with the search for lower states, in our DFT code, 5 runs (168 atoms): 44 to 51 s each on one H200.", "HSE06 saddle search and single point, in our DFT code, 3 runs (168 atoms): 29 to 34 s each on one H200.", "r²SCAN relaxation and single point, in our DFT code, 3 runs (168 atoms): 245 to 499 s each on 8 vCPUs (AMD EPYC).", "HSE06 relaxation and single point, in our DFT code, 3 runs (168 atoms): 23 to 27 s each on one H200.", "the whole cell's rough r²SCAN force constants, by finite differences, in our DFT code, 4 runs (168 atoms): 168 to 230 s each on one H200.", "single points in HSE06, DD-PBE0, HISS, with the search for lower states, in our DFT code (168 atoms): 113 s on one H100."]}